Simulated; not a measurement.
{"formula": "Sr6Cr9O2S22", "space_group": "R-3", "property": "orbital make-up of the electronic states", "method": {"name": "r²SCAN, with Löwdin's projections of the states", "program": "our DFT code", "known_error": "In our tests on 61 crystals, our DFT code and VASP agreed within 0.05 eV on a centre and 1 point on a share nine times in ten, but another choice of orbitals often changes a share by 10 to 60% of itself, and typically moves a centre by 0.1 eV, or by 0.3 for an early metal's d and 0.7 for a metal's p."}, "notes": ["Our DFT code projects the states on free atoms' orbitals, made orthogonal by Löwdin's method, and our own script averages over energy, so counts and shares are approximate.", "A shell's centre is the mean energy of the middle 80% of its filled states, over all its element's atoms, and its marks are the means around their 10% and 90% points. Its count includes its share of the bonds, so a formally empty shell has one too.", "What a shell has below the lowest energy that is counted, as in the 2s bands of N, O and F, is left out, so its count can be short.", "Energies are from the Fermi level, and states are counted down to −12 eV. A shell may have gaps between its marks, so its centre is a mean and needn't be a level. Weight in a distant band can pull a mark far out, and the centre too.", "Densities of states are of both spins, and are converged to about 5%, except beside narrow peaks and in dips. Those at the Fermi level are averaged over about 0.1 eV, so beside a steep edge they take in its tail.", "The rest of the states lies in shells that aren't named, such as most elements' outer s, or in no orbital, as between the atoms. Most metals' empty p shells aren't projected on, so their neighbours' counts and shares take in part of that weight.", "The empty d shell of Sr is projected on for the shares, and not for the counts.", "The d shell of Sr is wide enough to take in part of the neighbours' states, so its weight at the Fermi level can be too high.", "The remaining notes are on the crystal's structure and ground state.", "Without a U, r²SCAN can turn an insulating sulfide or selenide with moments into a metal, as r²SCAN did GaV₄S₈ in our tests, though most such metals had no gap in HSE06 either.", "r²SCAN can give a metal moments that are too large, or that the real one lacks, and can choose the wrong order."], "caution": "The crystal's structure or ground state is in some doubt; see the notes after the results.", "values": {"filled_shells": {"Cr 3d": {"electrons_per_atom": 4.5, "centre_eV": -2.43, "lower_mark_eV": -4.7, "upper_mark_eV": -0.5}, "O 2p": {"electrons_per_atom": 4.9, "centre_eV": -4.54, "lower_mark_eV": -5.1, "upper_mark_eV": -2.3}, "S 3p": {"electrons_per_atom": 4.7, "centre_eV": -2.83, "lower_mark_eV": -4.6, "upper_mark_eV": -0.9}}, "states_at_the_fermi_level_per_eV_per_atom": 0.54, "mean_states_per_eV_per_atom_in_ranges_from_the_fermi_level": {"−1.5 to 0 eV": 0.59, "−0.3 to 0 eV": 0.34, "0 to 0.3 eV": 0.4, "0 to 1.5 eV": 0.14}, "shares_at_the_fermi_level_percent": {"S 3p": 50, "Cr 3d": 40, "O 2p": 4, "Sr 4d": 2, "the rest": 3}, "states_at_the_fermi_level_per_eV_per_atom_of_its_element": {"Sr 4d": 0.088, "Cr 3d": 0.95, "O 2p": 0.4, "S 3p": 0.48}}, "structure": {"cell": {"a": 8.997, "c": 34.511}, "sites": [["Sr", "18f", 0.0285, 0.4011, 0.8887], ["Cr", "3a", 0, 0, 0], ["Cr", "6c", 0, 0, 0.1542], ["Cr", "18f", 0.0473, 0.8165, 0.6656], ["O", "6c", 0, 0, 0.2034], ["S", "6c", 0, 0, 0.3754], ["S", "6c", 0, 0, 0.4698], ["S", "18f", 0.0176, 0.2317, 0.1339], ["S", "18f", 0.0469, 0.8081, 0.2941], ["S", "18f", 0.0446, 0.8057, 0.0377]], "relaxed_in": "r²SCAN", "starting_structure": "a guess, made by putting other elements into another crystal's structure, and relaxing or resizing it with learned potentials"}, "ground_state": {"method": "r²SCAN", "program": "our DFT code", "energy_above_hull_meV_per_atom": 53, "magnetic_order": "ferromagnetic", "kind_of_order_is_decided_in_this_method": false}, "notes_on_the_results": {"notes": ["Within 1.5 eV of the Fermi level the density of states, per eV and atom and averaged over about 0.1 eV, is highest (0.84) at −0.55 eV. Unaveraged, it is under 0.002, as in a gap or a very light band, from about +0.32 to +1.27 eV.", "The remaining notes are on the crystal's structure and ground state.", "The magnetic order is undecided, since the lowest states are too close to rank with confidence.", "The Cr ions lie on a symmetry axis and, by a rough count from the net moment, may have their d level partly filled. Uniform strains that split it led to no clearly lower state, but no run started from a Jahn–Teller distortion that alternates from ion to ion. So r²SCAN could have missed a gap that needs such a distortion, or an order of the orbitals or charges.", "The ground state's Fermi level lies about 0.3 eV below a gap of about 1.0 eV, with 5 holes between them for every 39 atoms."]}, "run_times": {"this_property": ["Our DFT code, r²SCAN single point with density of states, 2 runs (39 atoms, 5×5×5 k-mesh, 9×9×9 k-mesh for the density of states, spin-polarised): 7.7 to 7.8 min each on 16 vCPUs (AMD EPYC).", "Of these, the runs added for the analysis of the shells (methods run: r²SCAN) used 2.1 vCPU-hours.", "Of these, the runs added for the analysis of the Fermi level (methods run: r²SCAN) used 2.1 vCPU-hours.", "A calculation may also rest on runs that weren't added for it."]}}